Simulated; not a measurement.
{"material": "R-3m KLuS₂(0001) on P4/nmm NdOBr(001)", "family": "junctions of semiconductors and insulators", "design": {"substrate": "NdOBr", "film": "KLuS2", "fit": 1}, "method": "One abrupt interface between two stoichiometric slabs in vacuum, at 0 K, with the film strained to the substrate. Indices are on the axes of each space group's standard setting. Each crystal was relaxed beforehand in r²SCAN+rVV10 in VASP. The learned potential PET-MAD ranked its faces and endings, and with D3 chose the arrangement, and but for magnetic metals and some other magnets set the film's thinning and inner displacements and each slab's far face, which DFT holds as they are. r²SCAN+rVV10 in our DFT code (PAW, 480 eV, dipole correction) relaxed up to 6 Å on each side of the interface, and the same atoms of each slab alone, for up to three pairs of endings. The values are those of the pair with the highest work of separation less the cost of its two cuts, which is the potential's less what the bare slabs gain in DFT. Band edges are those of the unstrained bulk crystals in HSE06, plus any spin–orbit shift from r²SCAN in VASP, lined up by the atoms' potentials in each slab's middle, and followed to the interface along any field there.", "check_against_measurements": {"summary": "The valence offsets were compared with published measurements on 103 pairs, whatever face was measured, and the conduction offsets on 40, many of them derived from measured gaps. They were 0.91 and 0.93 eV off (root mean square). Half of the valence offsets were within 0.38 eV, but 19 missed by over 1 eV, and the worst by 3.9 eV. Sorted afterwards, those with a face that is said to be made neutral by a partly filled plane, or with a warning of a field, did no better than predicting no change, and those with a gap of over 6 eV were about 1.2 eV off. The work and the dipole are unchecked. About a fifth of the library was added after this comparison: most of its magnets, ordered alloys and semimetals, every crystal of over 24 atoms, and those with Pr, Nd or a noble gas.", "properties": {"valence offset": {"bar": "missed, with a mean error in a change of 0.92 eV, against a bar of 0.35 and 1.76 for predicting no change", "least_change_taken_as_resolved": "0.95 eV"}, "conduction offset": {"bar": "missed, with a mean error in a change of 0.70 eV, against a bar of 0.35 and 1.42 for predicting no change", "least_change_taken_as_resolved": "0.95 eV"}}}, "known_limit": "Where our DFT code holds a lanthanide's 4f shell in the core, it uses pslibrary's PAW files with an added f projector. That projector was set by agreement with VASP, so a repeat in VASP isn't wholly independent.", "warnings": ["The 4f electrons of Nd and Lu are held in the core, as for a trivalent atom, by pslibrary's PAW files with an added f projector that was set by agreement with VASP.", "In real NdOBr, 4f levels can lie inside this gap, which may then be narrower by half an eV or more, and neither code has them.", "Nothing tests how far the two crystals would react in time, or whether this interface could be grown. Other faces, endings or oxygen contents can give very different values."], "caution": "Some of these results are doubtful; see the notes after them.", "substrate": {"formula": "NdOBr", "space_group": "P4/nmm", "lattice_lengths_A": [4.047, 4.047, 7.501], "face": "(001)", "cells_in_the_ending": 1, "outer_planes_before_relaxing": "Br, Nd at 1.5 Å, O₂ at 2.7 Å", "on_the_relaxed_bare_face": "each element's outermost atom lies at a depth of 0.0 Å for Br, 1.6 Å for Nd and 2.8 Å for O", "hse06_gap_eV": 5.5, "r2scan_rvv10_gap_without_spin_orbit_coupling_eV": 4.92, "spin_orbit_coupling_included": true, "bare_ionisation_energy_eV": 7.71, "bare_electron_affinity_eV": 2.22}, "film": {"formula": "KLuS2", "space_group": "R-3m", "lattice_lengths_A": [3.928, 3.928, 21.756], "face": "(0001)", "cells_in_the_ending": 2, "outer_planes_before_relaxing": "K, S₂ at 2.2 Å", "on_the_relaxed_bare_face": "each element's outermost atom lies at a depth of 0.0 Å for K, 1.8 Å for S and 3.3 Å for Lu", "note": "The lattice lengths are the unstrained crystal's, and the bare levels the strained film's.", "hse06_gap_eV": 3.28, "r2scan_rvv10_gap_without_spin_orbit_coupling_eV": 2.74, "spin_orbit_coupling_included": true, "bare_ionisation_energy_eV": 2.21, "bare_electron_affinity_eV": -1.07}, "fit": "6 cells of KLuS₂(0001) on 5 of NdOBr(001), with [11-20] along [100], in 81.9 Å² and 162 atoms; the film is strained by +3.0% and −0.9% in the plane and −0.6% along its normal", "values": {"valence_offset_eV": 4.8, "conduction_offset_eV": 2.58, "work_of_separation_J_per_m2": 0.16, "shortest_distance_across_A": 3.47, "interface_dipole_eV": -0.7, "alignment": "staggered (type II), with the lower conduction edge in NdOBr and the higher valence edge in KLuS₂"}, "standard_errors": {}, "definitions": {"valence_offset_eV": "The film's valence edge less the substrate's.", "conduction_offset_eV": "The film's conduction edge less the substrate's.", "work_of_separation_J_per_m2": "The energy to part the interface into two relaxed slabs, with the film still strained.", "shortest_distance_across_A": "The shortest distance between an atom of the substrate and one of the film.", "interface_dipole_eV": "How far joining raises the film's levels against the substrate's, from where a common vacuum level puts them."}, "search": ["the learned potential PET-MAD, with D3's dispersion, relaxed 32 placings, and has a work of separation of 0.50 J/m² for this one", "NdOBr ends, before relaxing and in one cell of its face, in Br, Nd at 1.5 Å, O₂ at 2.7 Å", "KLuS₂(0001) is made neutral by a partly filled outer plane, and ends, before relaxing and in 2 cells of its face, in K, S₂ at 2.2 Å", "the potential has no spin, and was given La in place of Nd"], "other_endings": [], "bonding": "shortest distance across 3.47 Å (K–Br, the film's atom first); contacts within 1.17 times their covalent radii and 0.7 Å of both atoms' shortest: K–Br 7.3 per nm² at 3.47–3.73 Å", "structure": {"cell_A": [[4.047, 0.0, 0.0], [0.0, 20.234, 0.0], [0.0, 0.0, 57.6]], "symbols": "Br Nd O O Nd Br Br Nd O O Nd Br Br Nd O O Nd Br Br Nd O O Nd Br Br Nd O O Nd Br Br Nd O O Nd Br Br Nd O O Nd Br Br Nd O O Nd Br Br Nd O O Nd Br Br Nd O O Nd Br Br Nd O O Nd Br Br Nd O O Nd Br Br Nd O O Nd Br Br Nd O O Nd Br Br Nd O O Nd Br K S S Lu Lu S S K K S S Lu Lu S S K K S S Lu Lu S S K K S S Lu Lu S S K K S S Lu Lu S S K K S S Lu Lu S S K K S S Lu Lu S S K K S S Lu Lu S S K K S S Lu Lu S S K", "substrate_atoms": 90, "positions_from_the_learned_potential_A": [[2.02, 0.0, 6.54], [0.0, 2.02, 8.17], [0.0, 0.0, 9.41], [2.03, 2.02, 9.41], [2.02, 0.0, 10.65], [0.0, 2.02, 12.18], [2.02, 0.0, 14.29], [0.0, 2.02, 15.81], [0.0, 0.0, 16.99], [2.02, 2.02, 16.99], [2.02, 0.0, 18.17], [0.0, 2.02, 19.68], [2.02, 0.0, 21.79], [4.05, 2.03, 23.27], [0.0, 20.23, 24.53], [2.03, 2.03, 24.56], [2.03, 20.22, 25.72], [4.05, 1.99, 27.49], [2.02, 4.05, 6.54], [0.0, 6.07, 8.17], [0.0, 4.05, 9.41], [2.03, 6.07, 9.41], [2.02, 4.05, 10.65], [0.0, 6.07, 12.18], [2.02, 4.05, 14.29], [0.0, 6.07, 15.81], [0.0, 4.05, 16.99], [2.02, 6.07, 16.99], [2.02, 4.05, 18.17], [0.0, 6.07, 19.68], [2.02, 4.05, 21.79], [0.0, 6.06, 23.26], [0.0, 4.05, 24.57], [2.02, 6.06, 24.55], [2.02, 4.05, 25.75], [4.05, 6.11, 27.48], [2.02, 8.1, 6.54], [0.0, 10.12, 8.17], [0.0, 8.1, 9.41], [2.03, 10.12, 9.41], [2.02, 8.1, 10.65], [0.0, 10.12, 12.18], [2.02, 8.09, 14.29], [0.0, 10.12, 15.81], [0.0, 8.09, 16.99], [2.02, 10.12, 16.99], [2.02, 8.09, 18.17], [0.0, 10.12, 19.68], [2.02, 8.09, 21.79], [4.05, 10.12, 23.24], [0.0, 8.1, 24.52], [2.03, 10.12, 24.53], [2.02, 8.11, 25.71], [4.04, 10.06, 27.49], [2.02, 12.14, 6.54], [0.0, 14.16, 8.17], [0.0, 12.14, 9.41], [2.03, 14.17, 9.41], [2.02, 12.14, 10.65], [0.0, 14.16, 12.18], [2.02, 12.14, 14.29], [0.0, 14.16, 15.81], [0.0, 12.14, 16.99], [2.02, 14.16, 16.99], [2.02, 12.14, 18.17], [0.0, 14.16, 19.68], [2.02, 12.14, 21.79], [0.0, 14.16, 23.28], [0.0, 12.13, 24.55], [2.03, 14.16, 24.57], [2.02, 12.11, 25.74], [4.05, 14.16, 27.44], [2.02, 16.19, 6.54], [0.0, 18.21, 8.17], [0.0, 16.19, 9.41], [2.03, 18.21, 9.41], [2.02, 16.19, 10.65], [0.0, 18.21, 12.18], [2.02, 16.19, 14.29], [0.0, 18.21, 15.81], [0.0, 16.19, 16.99], [2.02, 18.21, 16.99], [2.02, 16.19, 18.17], [0.0, 18.21, 19.68], [2.02, 16.19, 21.79], [4.05, 18.21, 23.24], [0.0, 16.2, 24.55], [2.03, 18.21, 24.53], [2.02, 16.22, 25.74], [0.0, 18.24, 27.5], [2.01, 0.97, 51.06], [2.01, 18.94, 49.19], [4.03, 2.09, 49.2], [2.01, 3.21, 47.76], [4.03, 20.03, 47.74], [2.01, 0.94, 46.3], [4.03, 4.29, 46.3], [4.03, 2.03, 44.18], [2.01, 18.89, 44.18], [4.03, 20.02, 42.01], [2.01, 3.16, 42.01], [4.03, 4.28, 40.58], [2.01, 0.9, 40.58], [4.03, 2.02, 39.14], [2.01, 18.88, 39.14], [2.01, 3.15, 36.97], [4.03, 20.01, 36.97], [2.01, 0.85, 34.9], [4.04, 4.25, 34.89], [2.01, 18.82, 33.41], [4.04, 1.99, 33.42], [2.01, 3.07, 32.01], [4.04, 19.95, 32.01], [2.01, 0.78, 30.02], [2.01, 14.46, 51.06], [2.01, 12.2, 49.19], [4.03, 15.58, 49.2], [2.01, 16.7, 47.76], [4.03, 13.29, 47.74], [2.01, 14.43, 46.3], [4.03, 17.78, 46.3], [4.03, 15.52, 44.18], [2.01, 12.15, 44.18], [4.03, 13.28, 42.01], [2.01, 16.65, 42.01], [4.03, 17.77, 40.58], [2.01, 14.39, 40.58], [4.03, 15.51, 39.14], [2.01, 12.14, 39.14], [2.01, 16.64, 36.97], [4.03, 13.27, 36.97], [2.01, 14.35, 34.91], [4.03, 17.74, 34.9], [2.01, 12.07, 33.42], [4.03, 15.49, 33.43], [2.01, 16.57, 32.02], [4.04, 13.2, 32.03], [2.02, 14.28, 30.08], [2.01, 7.72, 51.06], [2.01, 5.45, 49.19], [4.03, 8.83, 49.2], [2.01, 9.95, 47.76], [4.03, 6.54, 47.74], [2.01, 7.68, 46.3], [4.03, 11.04, 46.3], [4.03, 8.77, 44.18], [2.01, 5.4, 44.18], [4.03, 6.53, 42.01], [2.01, 9.9, 42.01], [4.03, 11.02, 40.58], [2.01, 7.65, 40.58], [4.03, 8.76, 39.14], [2.01, 5.39, 39.14], [2.01, 9.9, 36.97], [4.03, 6.52, 36.97], [2.01, 7.6, 34.9], [4.03, 10.98, 34.91], [2.01, 5.33, 33.39], [4.03, 8.73, 33.42], [2.01, 9.83, 32.02], [4.03, 6.47, 32.0], [2.01, 7.57, 29.99]], "relaxed_positions_A": [[2.02, 0.0, 6.54], [0.0, 2.02, 8.17], [0.0, 0.0, 9.41], [2.03, 2.02, 9.41], [2.02, 0.0, 10.65], [0.0, 2.02, 12.18], [2.02, 0.0, 14.29], [0.0, 2.02, 15.81], [0.0, 0.0, 16.99], [2.02, 2.02, 16.99], [2.02, 0.0, 18.17], [0.0, 2.02, 19.68], [2.02, 0.0, 21.79], [4.05, 2.03, 23.33], [-0.0, 20.23, 24.49], [2.02, 2.03, 24.52], [2.02, 20.22, 25.67], [4.05, 1.99, 27.32], [2.02, 4.05, 6.54], [0.0, 6.07, 8.17], [0.0, 4.05, 9.41], [2.03, 6.07, 9.41], [2.02, 4.05, 10.65], [0.0, 6.07, 12.18], [2.02, 4.05, 14.29], [0.0, 6.07, 15.81], [0.0, 4.05, 16.99], [2.02, 6.07, 16.99], [2.02, 4.05, 18.17], [0.0, 6.07, 19.68], [2.02, 4.05, 21.79], [-0.0, 6.06, 23.33], [-0.0, 4.05, 24.53], [2.02, 6.06, 24.51], [2.02, 4.05, 25.71], [4.05, 6.11, 27.32], [2.02, 8.1, 6.54], [0.0, 10.12, 8.17], [0.0, 8.1, 9.41], [2.03, 10.12, 9.41], [2.02, 8.1, 10.65], [0.0, 10.12, 12.18], [2.02, 8.09, 14.29], [0.0, 10.12, 15.81], [0.0, 8.09, 16.99], [2.02, 10.12, 16.99], [2.02, 8.09, 18.17], [0.0, 10.12, 19.68], [2.02, 8.09, 21.79], [4.05, 10.12, 23.3], [-0.0, 8.09, 24.48], [2.02, 10.12, 24.48], [2.02, 8.1, 25.66], [4.05, 10.08, 27.3], [2.02, 12.14, 6.54], [0.0, 14.16, 8.17], [0.0, 12.14, 9.41], [2.03, 14.17, 9.41], [2.02, 12.14, 10.65], [0.0, 14.16, 12.18], [2.02, 12.14, 14.29], [0.0, 14.16, 15.81], [0.0, 12.14, 16.99], [2.02, 14.16, 16.99], [2.02, 12.14, 18.17], [0.0, 14.16, 19.68], [2.02, 12.14, 21.79], [-0.0, 14.16, 23.34], [-0.0, 12.14, 24.51], [2.02, 14.16, 24.52], [2.02, 12.12, 25.68], [4.05, 14.17, 27.3], [2.02, 16.19, 6.54], [0.0, 18.21, 8.17], [0.0, 16.19, 9.41], [2.03, 18.21, 9.41], [2.02, 16.19, 10.65], [0.0, 18.21, 12.18], [2.02, 16.19, 14.29], [0.0, 18.21, 15.81], [0.0, 16.19, 16.99], [2.02, 18.21, 16.99], [2.02, 16.19, 18.17], [0.0, 18.21, 19.68], [2.02, 16.19, 21.79], [4.05, 18.21, 23.3], [-0.0, 16.19, 24.51], [2.02, 18.21, 24.48], [2.02, 16.21, 25.68], [0.0, 18.24, 27.29], [2.01, 0.97, 51.07], [2.01, 18.94, 49.19], [4.03, 2.08, 49.21], [2.01, 3.21, 47.77], [4.03, 20.03, 47.75], [2.01, 0.94, 46.31], [4.03, 4.29, 46.31], [4.04, 2.02, 44.19], [2.01, 18.89, 44.19], [4.04, 20.02, 42.02], [2.01, 3.16, 42.02], [4.04, 4.27, 40.58], [2.01, 0.9, 40.58], [4.03, 2.01, 39.15], [2.01, 18.88, 39.15], [2.01, 3.15, 36.98], [4.04, 20.01, 36.98], [2.01, 0.86, 34.8], [4.04, 4.25, 34.81], [2.01, 18.81, 33.37], [4.04, 2.0, 33.37], [2.01, 3.09, 31.94], [4.04, 19.93, 31.94], [2.01, 0.8, 30.09], [2.01, 14.46, 51.07], [2.01, 12.19, 49.19], [4.03, 15.57, 49.21], [2.01, 16.7, 47.77], [4.03, 13.29, 47.75], [2.01, 14.43, 46.31], [4.03, 17.78, 46.31], [4.04, 15.51, 44.19], [2.01, 12.14, 44.19], [4.04, 13.27, 42.02], [2.01, 16.65, 42.02], [4.04, 17.76, 40.58], [2.01, 14.39, 40.58], [4.03, 15.5, 39.15], [2.01, 12.13, 39.15], [2.01, 16.64, 36.98], [4.04, 13.27, 36.98], [2.01, 14.35, 34.81], [4.04, 17.74, 34.82], [2.01, 12.06, 33.39], [4.04, 15.48, 33.38], [2.01, 16.58, 31.95], [4.04, 13.18, 31.96], [2.01, 14.27, 30.13], [2.01, 7.71, 51.07], [2.01, 5.45, 49.19], [4.03, 8.83, 49.21], [2.01, 9.95, 47.77], [4.03, 6.54, 47.75], [2.01, 7.68, 46.31], [4.03, 11.03, 46.31], [4.04, 8.77, 44.19], [2.01, 5.4, 44.19], [4.04, 6.53, 42.02], [2.01, 9.9, 42.02], [4.04, 11.02, 40.58], [2.01, 7.64, 40.58], [4.03, 8.76, 39.15], [2.01, 5.39, 39.15], [2.01, 9.89, 36.98], [4.04, 6.52, 36.98], [2.01, 7.6, 34.8], [4.04, 10.98, 34.83], [2.01, 5.32, 33.37], [4.04, 8.74, 33.38], [2.01, 9.83, 31.95], [4.04, 6.45, 31.94], [2.01, 7.55, 30.09]], "largest_force_eV_per_A": 0.016}, "notes_on_the_results": {"warnings": ["KLuS₂'s bare levels, and so the dipole, are those of its partly filled plane, and may be far from a real surface's. So may the line-up, where the crystals hardly bond."]}, "run_times": ["structure search with the learned potential PET-MAD and D3 (162 atoms): 160 s on 16 vCPUs (AMD EPYC).", "r²SCAN+rVV10 potentials and edges of a bulk crystal in our DFT code (6 atoms): 9 s on 16 vCPUs (AMD EPYC).", "HSE06 band edges of a bulk crystal in our DFT code, 2 runs (4 to 6 atoms): 24 to 27 s each on 16 vCPUs (AMD EPYC).", "r²SCAN+rVV10 potentials and edges of a bulk crystal in our DFT code (4 atoms): 3 s on 16 vCPUs (AMD EPYC).", "r²SCAN+rVV10 relaxation of a slab in our DFT code, 2 runs (72 to 162 atoms): 191 to 5,350 s each on 16 vCPUs (AMD EPYC).", "r²SCAN+rVV10 single point of a slab in our DFT code, 2 runs (72 to 162 atoms): 141 to 2,042 s each on 16 vCPUs (AMD EPYC).", "r²SCAN+rVV10 relaxation of a slab in our DFT code (90 atoms): 364 s on 16 vCPUs (AMD EPYC).", "r²SCAN+rVV10 single point of a slab in our DFT code (90 atoms): 59 s on 16 vCPUs (AMD EPYC)."]}